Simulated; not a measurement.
{"formula": "Y10Ge3As3", "space_group": "P-62m", "property": "magnetic ground state among collinear orders", "method": {"name": "r²SCAN", "program": "dft", "known_error": "On metals with no moment on V to Ni or in an f shell in our tests, it told rightly whether a magnet has a net moment or is an antiferromagnet in 4 of 7, gave moments to 7 of 18 that have no magnetic order, and made weak magnets' moments several times too large. Its competing phases and elements may have used any of our builds. Put on one zero, their energies agreed within 0.13 meV per atom in nine of ten, but about one magnetic run in fifty ended in another state."}, "values": {"magnetic_order": "none", "kind_of_order_is_decided_in_this_method": true, "net_moment_μB_per_formula_unit": 0.0}, "structure": {"cell": {"a": 8.493, "c": 6.296}, "sites": [["Y", "3f", 0.2459, 0, 0], ["Y", "3g", 0.7535, 0, 0.5], ["Y", "4h", "1/3", "2/3", 0.2506], ["Ge", "3f", 0.6101, 0, 0], ["As", "3g", 0.3874, 0, 0.5]], "relaxed_in": "r²SCAN", "starting_structure": "a guess, made by putting other elements into a structure that a learned potential had relaxed, and scaling its cell"}, "ground_state": {"method": "r²SCAN", "program": "dft", "energy_above_hull_meV_per_atom": 49}, "notes_on_the_results": {"notes": ["No lower state came from starting with parallel or opposed spins. The first, coarse run had moments, which died in the relaxation."]}}